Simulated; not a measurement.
{"material": "Pm-3m NbRh₃(100) on C2/m As₂Te₃(001)", "family": "metals on semiconductors and insulators", "design": {"substrate": "As2Te3", "film": "NbRh3", "fit": 1}, "method": "One abrupt interface between two stoichiometric slabs in vacuum, at 0 K, with the film strained to the substrate. Indices are on the axes of each space group's standard setting. Each crystal was relaxed beforehand in r²SCAN+rVV10 in VASP. The learned potential PET-MAD ranked its faces and endings, and with D3 chose the arrangement, and but for magnetic metals and some other magnets set the film's thinning and inner displacements and each slab's far face, which DFT holds as they are. r²SCAN+rVV10 in our DFT code (PAW, 480 eV, dipole correction) relaxed up to 6 Å on each side of the interface, and the same atoms of each slab alone, for up to three pairs of endings. The values are those of the pair with the highest work of separation less the cost of its two cuts, which is the potential's less what the bare slabs gain in DFT. Band edges are those of the unstrained bulk crystals in HSE06, plus any spin–orbit shift from r²SCAN in VASP, lined up by the atoms' potentials in each slab's middle, and followed to the interface along any field there.", "check_against_measurements": {"summary": "The barriers were compared with published measurements on 249 pairs, whatever face was measured and with a pair's two barriers related by its measured gap, and were 0.45 eV off for electrons and 0.53 for holes (root mean square), with the largest misses on wide gaps. Their differences between two substrates under one metal beat predicting none, though for electrons only narrowly without the gaps of over 5 eV, but those between two metals on one substrate didn't: they were 0.44 eV off against 0.38, though 70% of those measured at 0.2 eV or more had the right sign. The works were compared with those of 62 pairs, mostly from liquid drops on ceramics or glass and then raised by 28% (the median by which the solid metals' calculated surface energies exceed their liquids' measured surface tensions), and were 0.76 J/m² too high on average, most of all on nitrides, SiC and diamond, and their differences were worse than predicting none (1.04 against 0.54 J/m²). The dipole is unchecked. Where two metals' barriers were calculated to differ by 0.65 eV or more, the measured difference was typically a third of that, so a ranking of metals is the calculation's, and may not hold in real contacts. The 25 electron barriers that were calculated at 0.6 eV or less, with 1.5 eV or more for holes, were 0.5 eV too low on average. About a fifth of the library was added after this comparison: most of its magnets, ordered alloys and semimetals, every crystal of over 24 atoms, and those with Pr, Nd or a noble gas. Eleven electron barriers with those metals, seven of them Cr's, were then 0.77 eV off, or 0.43 without Cr on BN, which was 2.2 eV too low. Three more were stopped unfinished.", "properties": {"electron barrier": {"bar": "missed, with an error in a change of substrate of 0.63 eV, against a bar of 0.40 and 1.31 for predicting no change", "least_change_taken_as_resolved": "0.65 eV"}, "hole barrier": {"bar": "missed, with an error in a change of substrate of 0.80 eV, against a bar of 0.40 and 1.71 for predicting no change", "least_change_taken_as_resolved": "0.8 eV"}}, "failed": {"a barrier's change between two metals on one substrate": "an error of 0.44 eV, against a bar of 0.40 and 0.38 for predicting no change", "work of separation": "an error in a change of 1.04 J/m², against a bar of 0.45 and 0.54 for predicting no change"}}, "known_limit": "Against measurements of liquid metals on crystals with a gap, this method's works of separation did worse than predicting no change. They are those of ideal, clean faces, and can be many times the measured ones, above all on diamond, SiC and nitrides. Our DFT code often warns that a k-mesh, which is shifted off Γ, lacks the crystal's symmetry. For 107 bulk crystals with that warning, the HSE06 gaps were within 0.1 eV of VASP's. Its effect on the slabs is untested.", "warnings": ["Spin–orbit coupling may close or invert As₂Te₃'s gap, which these edges don't allow for, so they may be out by a few tenths of an eV.", "Nothing tests how far the two crystals would react in time, or whether this interface could be grown. Other faces, endings or oxygen contents can give very different values."], "caution": "Some of these results are doubtful; see the notes after them.", "substrate": {"formula": "As2Te3", "space_group": "C2/m", "lattice_lengths_A": [14.653, 4.022, 10.022], "face": "(001)", "cells_in_the_ending": 1, "outer_planes_before_relaxing": "As, Te at 1.0 Å, Te at 1.5 Å, As at 3.0 Å", "on_the_relaxed_bare_face": "each element's outermost atom lies at a depth of 0.0 Å for As and 0.8 Å for Te", "hse06_gap_eV": 0.67, "r2scan_rvv10_gap_without_spin_orbit_coupling_eV": 0.57, "spin_orbit_coupling_included": true, "bare_ionisation_energy_eV": 4.89, "bare_electron_affinity_eV": 4.23}, "film": {"formula": "NbRh3", "space_group": "Pm-3m", "lattice_lengths_A": [3.86, 3.86, 3.86], "face": "(100)", "cells_in_the_ending": 1, "outer_planes_before_relaxing": "Rh₂, NbRh at 1.9 Å", "on_the_relaxed_bare_face": "each element's outermost atom lies at a depth of 0.0 Å for Rh and 1.8 Å for Nb", "note": "The lattice lengths are the unstrained crystal's, and the bare levels the strained film's.", "bare_work_function_eV": 4.66}, "fit": "6 cells of NbRh₃(100) on 3 of As₂Te₃(001), with [001] along [1-10], in 88.4 Å² and 162 atoms; the film is strained by +2.3% and −3.3% in the plane and +0.7% along its normal", "values": {"electron_barrier_eV": -0.06, "hole_barrier_eV": 0.72, "work_of_separation_J_per_m2": 3.2, "shortest_distance_across_A": 2.35, "interface_dipole_eV": 0.49}, "standard_errors": {"electron_barrier_eV": 0.2, "hole_barrier_eV": 0.2, "interface_dipole_eV": 0.2}, "definitions": {"electron_barrier_eV": "The substrate's conduction edge less the Fermi level.", "hole_barrier_eV": "The Fermi level less the substrate's valence edge.", "work_of_separation_J_per_m2": "The energy to part the interface into two relaxed slabs, with the film still strained.", "shortest_distance_across_A": "The shortest distance between an atom of the substrate and one of the film.", "interface_dipole_eV": "How far joining raises the film's levels against the substrate's, from where a common vacuum level puts them.", "standard_errors": "Rough allowances for tied endings, a field in a slab, charge in r²SCAN's bands or a semimetal's gap on the k-mesh. They aren't statistical, and leave out the method's own error."}, "search": ["the learned potential PET-MAD, with D3's dispersion, relaxed 32 placings of 2 pairs of endings, and has a work of separation of 3.17 J/m² for this one", "As₂Te₃ ends, before relaxing and in one cell of its face, in As, Te at 1.0 Å, Te at 1.5 Å, As at 3.0 Å", "NbRh₃ ends, before relaxing and in one cell of its face, in Rh₂, NbRh at 1.9 Å"], "other_endings": ["in the same DFT with NbRh₃ ending in NbRh, Rh₂ at 1.9 Å, which ranks 0.46 J/m² behind: electron barrier 0.17 eV, hole barrier 0.49 eV, dipole +0.52 eV and work of separation 2.72 J/m², with a bare work function of 4.92 eV for NbRh₃ and Rh–As nearest across (its joined cell's furthest atom, of As, moved 2.08 Å; less sure, for a rearranged joined cell and the start of a reaction or of mixing)"], "bonding": "shortest distance across 2.35 Å (Rh–As, the film's atom first); contacts within 1.17 times their covalent radii and 0.7 Å of both atoms' shortest: Rh–As 11.3 per nm² at 2.35–2.50 Å, Rh–Te 15.8 per nm² at 2.60–2.66 Å", "structure": {"cell_A": [[2.011, 7.327, 0.0], [-12.065, 0.0, 0.0], [0.0, 0.0, 53.76]], "symbols": "As Te Te As Te Te As Te Te As As Te Te As Te Te As Te Te As As Te Te As Te Te As Te Te As As Te Te As Te Te As Te Te As As Te Te As Te Te As Te Te As As Te Te As Te Te As Te Te As As Te Te As Te Te As Te Te As As Te Te As Te Te As Te Te As As Te Te As Te Te As Te Te As Nb Rh Rh Rh Nb Rh Rh Rh Nb Rh Rh Rh Nb Rh Rh Rh Nb Rh Rh Rh Nb Rh Rh Rh Nb Rh Rh Rh Nb Rh Rh Rh Nb Rh Rh Rh Nb Rh Rh Rh Nb Rh Rh Rh Nb Rh Rh Rh Nb Rh Rh Rh Nb Rh Rh Rh Nb Rh Rh Rh Nb Rh Rh Rh Nb Rh Rh Rh Nb Rh Rh Rh", "substrate_atoms": 90, "positions_from_the_learned_potential_A": [[-6.02, 6.98, 6.55], [-8.04, 2.1, 7.4], [-8.03, 5.91, 7.99], [-6.04, 1.3, 9.37], [-6.03, 3.81, 10.46], [-8.04, 0.3, 11.12], [-8.04, 2.82, 12.22], [-8.04, 5.44, 13.68], [-6.03, 1.92, 14.15], [-6.03, 4.35, 15.17], [-8.04, 0.54, 16.43], [-8.04, 2.98, 17.45], [-8.04, 6.78, 17.93], [-6.03, 2.07, 19.39], [-6.03, 4.61, 20.47], [-8.04, 1.1, 21.12], [-8.04, 3.63, 22.21], [-8.04, 6.25, 23.67], [-6.03, 2.73, 24.14], [-6.03, 5.16, 25.16], [-8.04, 1.35, 26.42], [-8.04, 3.79, 27.44], [-6.03, 0.26, 27.92], [-6.03, 2.88, 29.37], [-6.02, 5.49, 30.56], [-8.06, 2.02, 31.23], [-8.09, 4.52, 32.07], [-9.08, 1.32, 35.31], [-5.36, 3.36, 35.76], [-4.28, 6.97, 36.13], [-2.0, 6.98, 6.55], [-4.02, 2.1, 7.4], [-4.01, 5.91, 7.99], [-2.01, 1.3, 9.37], [-2.01, 3.81, 10.46], [-4.02, 0.3, 11.12], [-4.02, 2.82, 12.22], [-4.02, 5.44, 13.68], [-2.01, 1.92, 14.15], [-2.01, 4.35, 15.17], [-4.02, 0.54, 16.43], [-4.02, 2.98, 17.45], [-4.02, 6.78, 17.93], [-2.01, 2.07, 19.39], [-2.01, 4.61, 20.47], [-4.02, 1.1, 21.12], [-4.02, 3.63, 22.21], [-4.02, 6.25, 23.67], [-2.01, 2.73, 24.14], [-2.01, 5.16, 25.16], [-4.02, 1.35, 26.42], [-4.02, 3.79, 27.44], [-2.01, 0.26, 27.92], [-2.01, 2.88, 29.37], [-1.92, 5.22, 30.95], [-4.02, 1.72, 30.91], [-4.12, 4.82, 32.4], [-3.81, 7.23, 33.5], [-0.71, 5.8, 35.77], [-1.74, 2.19, 36.17], [-10.04, 6.98, 6.55], [0.0, 2.1, 7.4], [0.01, 5.91, 7.99], [-10.06, 1.3, 9.37], [-10.05, 3.81, 10.46], [-0.0, 0.3, 11.12], [-0.0, 2.82, 12.22], [-0.0, 5.44, 13.68], [-10.05, 1.92, 14.15], [-10.05, 4.35, 15.17], [-0.0, 0.54, 16.43], [-0.0, 2.98, 17.45], [0.0, 6.78, 17.93], [-10.05, 2.07, 19.39], [-10.05, 4.61, 20.47], [-0.0, 1.1, 21.12], [-0.0, 3.63, 22.21], [-0.0, 6.25, 23.67], [-10.05, 2.73, 24.14], [-10.05, 5.16, 25.16], [-0.0, 1.35, 26.42], [-0.0, 3.79, 27.44], [-10.05, 0.26, 27.92], [-10.05, 2.88, 29.37], [-10.12, 5.33, 30.62], [0.07, 1.66, 31.01], [-0.52, 3.55, 32.69], [-2.43, 2.01, 33.59], [-9.04, 4.61, 35.76], [-11.43, 0.31, 35.53], [-6.71, 5.8, 47.18], [-10.07, 0.92, 47.21], [-8.22, 0.31, 45.34], [-8.56, 6.41, 45.34], [-6.72, 5.8, 43.35], [-10.06, 0.92, 43.38], [-8.23, 0.31, 41.46], [-8.56, 6.41, 41.46], [-6.71, 5.79, 39.46], [-10.06, 0.92, 39.52], [-8.22, 0.29, 37.54], [-8.59, 6.47, 37.55], [-7.72, 2.14, 47.18], [-9.06, 4.58, 47.21], [-7.22, 3.97, 45.34], [-9.56, 2.75, 45.34], [-7.72, 2.14, 43.35], [-9.06, 4.58, 43.38], [-7.22, 3.97, 41.47], [-9.56, 2.75, 41.46], [-7.73, 2.14, 39.42], [-9.06, 4.57, 39.5], [-7.21, 4.0, 37.57], [-9.55, 2.72, 37.53], [1.66, 7.03, 47.18], [-1.69, 2.14, 47.21], [0.16, 1.53, 45.34], [-2.19, 0.31, 45.34], [1.66, 7.03, 43.35], [-1.69, 2.14, 43.38], [0.16, 1.53, 41.46], [-2.19, 0.31, 41.47], [1.67, 7.02, 39.44], [-1.67, 2.14, 39.54], [0.15, 1.52, 37.57], [-2.2, 0.3, 37.6], [0.66, 3.36, 47.18], [-0.68, 5.81, 47.21], [1.16, 5.19, 45.34], [-1.19, 3.97, 45.34], [0.66, 3.36, 43.35], [-0.68, 5.8, 43.38], [1.17, 5.19, 41.47], [-1.18, 3.97, 41.47], [0.67, 3.38, 39.47], [-0.66, 5.8, 39.57], [1.16, 5.17, 37.57], [-1.19, 4.0, 37.62], [-4.03, 0.92, 47.18], [-5.37, 3.36, 47.21], [-3.53, 2.75, 45.34], [-5.88, 1.53, 45.34], [-4.03, 0.92, 43.35], [-5.37, 3.36, 43.38], [-3.53, 2.75, 41.47], [-5.88, 1.53, 41.47], [-4.04, 0.92, 39.47], [-5.4, 3.37, 39.56], [-3.55, 2.76, 37.64], [-5.86, 1.54, 37.59], [-3.03, 4.58, 47.18], [-4.37, 7.03, 47.21], [-2.53, 6.41, 45.34], [-4.87, 5.19, 45.34], [-3.03, 4.58, 43.35], [-4.37, 7.02, 43.38], [-2.53, 6.42, 41.47], [-4.88, 5.2, 41.47], [-3.03, 4.58, 39.48], [-4.39, 7.03, 39.52], [-2.5, 6.4, 37.63], [-4.86, 5.17, 37.6]], "relaxed_positions_A": [[-6.02, 6.98, 6.55], [-8.04, 2.1, 7.4], [-8.03, 5.91, 7.99], [-6.04, 1.3, 9.37], [-6.03, 3.81, 10.46], [-8.04, 0.3, 11.12], [-8.04, 2.82, 12.22], [-8.04, 5.44, 13.68], [-6.03, 1.92, 14.15], [-6.03, 4.35, 15.17], [-8.04, 0.54, 16.43], [-8.04, 2.98, 17.45], [-8.04, 6.78, 17.93], [-6.03, 2.07, 19.39], [-6.03, 4.61, 20.47], [-8.04, 1.1, 21.12], [-8.04, 3.63, 22.21], [-8.04, 6.25, 23.67], [-6.03, 2.73, 24.14], [-6.03, 5.16, 25.16], [-8.04, 1.35, 26.42], [-8.04, 3.79, 27.44], [-6.03, 0.26, 27.92], [-6.03, 2.88, 29.37], [-5.99, 5.49, 30.51], [-8.05, 2.03, 31.21], [-8.07, 4.56, 32.02], [-9.13, 1.32, 35.29], [-5.37, 3.37, 35.78], [-4.3, 6.97, 36.15], [-2.0, 6.98, 6.55], [-4.02, 2.1, 7.4], [-4.01, 5.91, 7.99], [-2.01, 1.3, 9.37], [-2.01, 3.81, 10.46], [-4.02, 0.3, 11.12], [-4.02, 2.82, 12.22], [-4.02, 5.44, 13.68], [-2.01, 1.92, 14.15], [-2.01, 4.35, 15.17], [-4.02, 0.54, 16.43], [-4.02, 2.98, 17.45], [-4.02, 6.78, 17.93], [-2.01, 2.07, 19.39], [-2.01, 4.61, 20.47], [-4.02, 1.1, 21.12], [-4.02, 3.63, 22.21], [-4.02, 6.25, 23.67], [-2.01, 2.73, 24.14], [-2.01, 5.16, 25.16], [-4.02, 1.35, 26.42], [-4.02, 3.79, 27.44], [-2.01, 0.26, 27.92], [-2.01, 2.88, 29.37], [-1.87, 5.24, 31.01], [-4.05, 1.81, 30.92], [-4.11, 4.81, 32.4], [-3.91, 7.25, 33.51], [-0.73, 5.8, 35.78], [-1.74, 2.2, 36.2], [-10.04, 6.98, 6.55], [0.0, 2.1, 7.4], [0.01, 5.91, 7.99], [-10.06, 1.3, 9.37], [-10.05, 3.81, 10.46], [-0.0, 0.3, 11.12], [0.0, 2.82, 12.22], [0.0, 5.44, 13.68], [-10.05, 1.92, 14.15], [-10.05, 4.35, 15.17], [0.0, 0.54, 16.43], [0.0, 2.98, 17.45], [0.0, 6.78, 17.93], [-10.05, 2.07, 19.39], [-10.05, 4.61, 20.47], [0.0, 1.1, 21.12], [0.0, 3.63, 22.21], [0.0, 6.25, 23.67], [-10.05, 2.73, 24.14], [-10.05, 5.16, 25.16], [0.0, 1.35, 26.42], [0.0, 3.79, 27.44], [-10.05, 0.26, 27.92], [-10.05, 2.88, 29.37], [-10.13, 5.34, 30.57], [0.06, 1.65, 30.97], [-0.39, 3.58, 32.68], [-2.32, 2.1, 33.65], [-9.06, 4.6, 35.78], [-11.44, 0.3, 35.49], [-6.72, 5.8, 47.15], [-10.07, 0.92, 47.18], [-8.23, 0.31, 45.31], [-8.57, 6.42, 45.31], [-6.72, 5.81, 43.32], [-10.07, 0.92, 43.35], [-8.24, 0.32, 41.43], [-8.57, 6.41, 41.43], [-6.72, 5.8, 39.43], [-10.08, 0.92, 39.48], [-8.22, 0.3, 37.51], [-8.6, 6.47, 37.54], [-7.73, 2.14, 47.15], [-9.07, 4.59, 47.18], [-7.22, 3.97, 45.31], [-9.57, 2.75, 45.31], [-7.73, 2.14, 43.32], [-9.07, 4.58, 43.35], [-7.23, 3.97, 41.43], [-9.57, 2.75, 41.43], [-7.74, 2.14, 39.39], [-9.07, 4.57, 39.46], [-7.22, 3.99, 37.57], [-9.55, 2.72, 37.52], [1.66, 7.03, 47.15], [-1.69, 2.14, 47.18], [0.15, 1.53, 45.31], [-2.2, 0.31, 45.31], [1.66, 7.03, 43.32], [-1.69, 2.14, 43.35], [0.15, 1.52, 41.43], [-2.2, 0.32, 41.44], [1.66, 7.02, 39.41], [-1.68, 2.14, 39.51], [0.15, 1.51, 37.54], [-2.21, 0.3, 37.59], [0.65, 3.36, 47.15], [-0.69, 5.81, 47.18], [1.15, 5.19, 45.31], [-1.19, 3.97, 45.31], [0.65, 3.36, 43.32], [-0.69, 5.8, 43.35], [1.16, 5.19, 41.44], [-1.19, 3.97, 41.44], [0.66, 3.38, 39.44], [-0.68, 5.8, 39.53], [1.15, 5.18, 37.57], [-1.19, 4.01, 37.61], [-4.04, 0.92, 47.15], [-5.38, 3.36, 47.18], [-3.54, 2.75, 45.31], [-5.89, 1.53, 45.31], [-4.04, 0.92, 43.32], [-5.38, 3.36, 43.35], [-3.54, 2.75, 41.44], [-5.89, 1.53, 41.43], [-4.04, 0.92, 39.44], [-5.4, 3.37, 39.52], [-3.56, 2.77, 37.62], [-5.87, 1.54, 37.58], [-3.04, 4.58, 47.15], [-4.38, 7.03, 47.18], [-2.53, 6.41, 45.31], [-4.88, 5.19, 45.31], [-3.04, 4.58, 43.32], [-4.37, 7.03, 43.35], [-2.54, 6.42, 41.44], [-4.89, 5.2, 41.43], [-3.04, 4.58, 39.45], [-4.4, 7.04, 39.49], [-2.51, 6.4, 37.61], [-4.87, 5.17, 37.59]], "largest_force_eV_per_A": 0.027}, "notes_on_the_results": {"warnings": ["The Fermi level has reached r²SCAN's own conduction band, whose carriers hold it back, so the barriers are less sure. The edges are read just behind the relaxed atoms.", "A negative barrier's size isn't reliable, since the edges were corrected after the charge had settled, and the k-mesh misses the band's extremum. It means that there is little or no barrier, and that the other is about the gap.", "The joined cell has rearranged, moving an atom of As in As₂Te₃ by 4.3 Å, and another search could end elsewhere.", "The crystals have begun to react or mix, and the values include that. These atoms have lost at least half of their shortest bonds to their own crystal, and are bonded to the other: 3 Te of As₂Te₃ (from As to Rh) and 1 As of As₂Te₃ (from Te to Rh)."]}, "run_times": ["structure search with the learned potential PET-MAD and D3 (162 atoms): 501 s on 16 vCPUs (AMD EPYC).", "r²SCAN+rVV10 potentials and edges of a bulk crystal in our DFT code (10 atoms): 6 s on 16 vCPUs (AMD EPYC).", "HSE06 band edges of a bulk crystal in our DFT code (10 atoms): 19 s on 16 vCPUs (AMD EPYC).", "r²SCAN+rVV10 relaxation of a slab in our DFT code, 5 runs (72 to 162 atoms): 57 to 751 s each on 16 vCPUs (AMD EPYC, Intel Xeon).", "r²SCAN+rVV10 single point of a slab in our DFT code, 2 runs (162 atoms): 347 to 423 s each on 60 vCPUs (Intel Xeon).", "r²SCAN+rVV10 single point of a slab in our DFT code, 3 runs (72 to 90 atoms): 53 to 132 s each on 16 vCPUs (AMD EPYC, Intel Xeon)."]}